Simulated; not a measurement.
{"formula": "Zr3Ti2In3", "space_group": "P6_3/mcm", "property": "plasma frequency and Fermi velocity", "method": {"name": "r²SCAN", "program": "The DFT code and BoltzTraP2 26.3.1", "known_error": "In our tests on 28 metals, its plasma frequencies missed the measured ones by 13% in the median and were mostly too high, most of all in the magnets Fe and FeSn, at 1.7 and 2.6 times the measured."}, "notes": ["BoltzTraP2 interpolated the bands from 884 irreducible k-points. The sums over the Fermi surface are at 300 K, without spin–orbit coupling. The plasma frequency is Drude's, unscreened. All electrons are taken to have one mean free path λ, which isn't calculated. Correlations that make electrons heavier are left out.", "These are the figures of the magnetic order that is given, and can change much with that order.", "The remaining notes are on the crystal's structure and ground state.", "r²SCAN can give a metal moments that are too large, or that the real one lacks, and can choose the wrong order."], "caution": "The crystal's structure or ground state is in some doubt; see the notes after the results.", "structure": {"cell": {"a": 8.346, "c": 5.66}, "sites": [["Zr", "6g", 0.2344, 0, 0.25], ["Ti", "4d", "1/3", "2/3", 0], ["In", "6g", 0.5961, 0, 0.25]], "relaxed_in": "r²SCAN", "starting_structure": "a guess, made by putting other elements into another crystal's structure, and relaxing or resizing it with learned potentials"}, "values": {"plasma_frequency_eV": 1.94, "rms_fermi_velocity_1e5_m_per_s": 2.26, "resistivity_times_mean_free_path_1e-16_ohm_m2": 31.9, "lowest_plasma_frequency_eV": 1.59, "highest_plasma_frequency_eV": 2.49, "resistivity_times_mean_free_path_along_best_axis_1e-16_ohm_m2": 21.1, "resistivity_times_mean_free_path_along_worst_axis_1e-16_ohm_m2": 42.9, "spin_polarisation_of_current_percent": -29}, "ground_state": {"method": "r²SCAN", "program": "dft", "energy_above_hull_meV_per_atom": 16, "magnetic_order": "ferromagnetic", "kind_of_order_is_decided_in_this_method": false}, "notes_on_the_results": {"notes": ["The plasma frequency is 1.59 eV in the ab plane and 2.49 along c, with a root mean square of 1.94.", "The resistivity times λ is 42.9 × 10⁻¹⁶ Ω m² in the ab plane and 21.1 along c, with a harmonic mean of 31.9.", "The mean plasma frequency is 1.16 eV for the majority spin and 1.55 eV for the minority spin, which add in squares. In these sums the two spins have 0.15 and 0.45 states per eV and atom, with root-mean-square velocities of 2.74 and 2.08 × 10⁵ m/s. With one relaxation time, the current's spin polarisation is 29%, in favour of the minority spin.", "The remaining notes are on the crystal's structure and ground state.", "The magnetic order is undecided, since the lowest states are too close to rank with confidence."]}, "run_times": {"this_property": ["r²SCAN single point with band energies, 10 runs (16 atoms, 324 k-points, spin-polarised): from 19 s (bands at 35 k-points) to 80 s (bands at 320 k-points) on 16 vCPUs (AMD EPYC), summing to 9.0 min.", "BoltzTraP2, band interpolation and Boltzmann transport, 5 runs (16 atoms, 21 bands): from 5 s (35 irreducible k-points) to 14 s (884 irreducible k-points) on 4 vCPUs (Intel Xeon), summing to 35 s.", "Together these used 2.4 vCPU-hours."]}}